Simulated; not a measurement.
{"film": "amorphous InGaZnO₄", "defect": "an added N₂ molecule", "series": "N₂ molecules in amorphous InGaZnO₄, from site to site", "method": "Plane-wave PAW DFT in our DFT code, at the one k-point (¼, ¼, ¼) and at the film's own fixed lattice. r²SCAN found the structures, with the middle of a smooth cutoff at 330 eV in the searches and then at 540 eV. HSE06, DD-PBE0 and HISS are single points at those structures, at 510 eV. DD-PBE0 has 1/ε∞ = 0.276 of exact exchange, by the film's calculated ε∞, and HISS is a double range-separated hybrid. An even number of electrons was relaxed without spin, and then tested for a lower magnetic state in r²SCAN, but not in the hybrids. \"HSE06, relaxed\" is no single point, but has each structure converged again in HSE06. At each charge DFT relaxed starting structures about the site. Where a first round of those gave a form of the wanted sort, with an even number of electrons, a learned potential proposed more. The lowest form of that sort was taken, which needn't be the lowest in the cell. Where hops were searched, it then settled, step by step, into any lower minimum that it reaches with its charge kept, either over less than 0.2 eV or, if that minimum is no hop away, by a way no higher than its lowest hop. The film wasn't annealed about it. Only whole, neutral N₂ was searched. The first starts lay within about 3.5 Å of the chosen O, and were followed wherever they relaxed to. No dispersion correction was added, which would lower a molecule's energy in the film. Its turning and rattling are treated as harmonic vibrations, which is crude in a wide void. A hop moves the defect by over 1.5 Å, or changes which anions are bonded to each other. It keeps its charge all the way, and in r²SCAN has a barrier back of at least 0.15 eV. Ways on which the charge leaves for a band weren't aimed at, and don't count. A hop may only cross the void that it's in, and leaving that can take several times as much, so the lowest doesn't show how mobile it is. It starts beside its cell's widest void, so the barriers to leaving that are probably higher than those between narrower places. A hop's barrier is r²SCAN's highest saddle over the start, with no zero-point energy or correction for images. Where it has several, those within 0.1 eV of that one were tested too, and some lower ones, as where its prefactor is large. Its rate adds the waiting time over any of them that lengthens the wait by a quarter or more in some method. An untested one may still be the slowest. A rate is along that one way, and counts no time in any minimum but the start. A hop's end may fall further. A single hop may be undone, so these aren't the activation energies of diffusion. Climbing-image nudged elastic bands (NEBs) ran towards the likeliest neighbouring minima. A saddle was sought at each hump, and any that converged was relaxed down both sides, until saddles, or NEBs with no hump, joined the two ends, or a few rounds had run. The lowest hops found are given, with each sort of end in turn. Rates are from harmonic transition-state theory with quantum modes and no thermal expansion, times Skodje and Truhlar's tunnelling factor for a parabolic barrier. A prefactor is one saddle's rate divided by exp(−barrier/kT), so it includes the zero-point energy, which the barrier leaves out. Every method's rate has r²SCAN's prefactor, in which any other mode within 15 cm⁻¹ of zero counts as 15. The modes are the whole cell's, at the lower cutoff. Structures and charges are r²SCAN's. A way that was still unjoined after a few rounds of NEBs was dropped, unless those put it under every joined hop, in which case more were run. In, Ga and Zn count as bonded to O, F or N within 2.65, 2.35 and 2.5 Å, and to Cl within 0.35 more. Two anions are bonded within 2.1 Å, or 2.3 with Cl. A metal's count of O leaves out an added O₂. Its bond to O is broken or made if it passes that length by 0.15 Å on both sides.", "film's_making": "The film is modelled by 8 cubic, periodic and stoichiometric cells of 168 atoms, with no surface and no hydrogen of their own. A learned potential cooled each from a melt, at 10 K/ps from 1,900 to 700 K, at no pressure. r²SCAN relaxed the cells to zero pressure, though a cube keeps a shear stress of about 1 GPa, and aged them: it put a vacancy (neutral, and +2) or a proton at each O, or a hydride beside each metal atom, relaxed, undid that and relaxed again, and kept any form that was over 0.04 eV lower with no O–O or metal–metal bond. A wider search can still find lower ones. A sputtered or ALD film isn't made so, and its structure may differ.", "known_errors": "At 14 sites of seven such defects in two compositions, r²SCAN's search was repeated with about twice the starts and paths. Two, of F and Cl in an O's place, found lower starts and hadn't ended. Of the others' 14 lowest barriers, eight stayed within 0.05 eV, and six fell, by 3 to 23%, so a lower hop is often missed. Converged again in cells four times as large, in r²SCAN at the lower cutoff, 13 barriers moved by 0.06 eV (root mean square; 4% of their mean), and one of them by about 20%. Another, which moves 26 atoms, didn't converge there. At the same structures, 94 r²SCAN barriers, none of them O₂'s, differed in VASP by 0.05 eV (root mean square; 4% of their mean), and the oxide ion's by 9%. Against the RPA at the same structures, 131 barriers of F, Cl, N₂ and the oxide ion differed by 8% in r²SCAN, 4% in HSE06, 5% in DD-PBE0 and 14% in HISS (root mean squares, over their mean of 1.3 eV). These defects' prefactors weren't tested, and nor was the harmonic approximation.", "lab_check": "We know of no measured barrier or rate that is surely this defect's, so these values are unchecked.", "cell": {"atoms": "In24 Ga24 Zn24 O96", "side_Å": 12.92, "film's_density_g/cm³": 5.84}, "site": "cell 8, site 85, an O that was chosen beside its cell's widest void", "charges": [{"charge": "0", "start": {"it_is": "an N₂ molecule", "bonds": ["N–N at 1.096 Å"], "its_anions": [{"atom": "N", "its_metals_(and_how_many_O_each_has)": "none", "Bader_charge_e": -0.01}, {"atom": "N", "its_metals_(and_how_many_O_each_has)": "Zn at 2.38 Å (3 O)", "Bader_charge_e": -0.08}]}, "search": "12 relaxations at neighbouring places, 18 NEBs and 13 saddles, some of which may be the same", "hops": [{"hop": "N₂ moves to another place", "its_move_Å": 4.29, "saddles_on_the_way": 2, "film's_change": {"furthest_move": "N by 4.91 Å", "move_over_0.5_Å": "2 N, 4 O and 1 Zn", "bonds_broken": "2 In–O and 1 Zn–O", "bonds_made": "1 Ga–O and 1 Zn–O"}, "saddle": {"its_unstable_mode_moves_most": "N", "bonds": ["N–N at 1.098 Å"], "its_anions": [{"atom": "N", "its_metals_(and_how_many_O_each_has)": "none", "Bader_charge_e": -0.06}, {"atom": "N", "its_metals_(and_how_many_O_each_has)": "none", "Bader_charge_e": -0.05}], "atoms_within_3.5_Å_of_the_moving_N_xyz": "N 0.00 0.00 0.00; N 0.16 -0.95 0.52; O 2.35 -0.54 -0.75; O -2.36 -0.88 -0.33; O -0.56 1.74 1.81; In -1.79 0.26 -1.99; Ga 1.34 -1.05 -2.20; Ga 0.06 0.34 2.81; O 0.08 0.19 -2.94; Zn 2.61 1.42 -0.49; O 1.78 -0.26 2.50; Ga -2.33 -1.46 1.43; O -1.33 -0.92 2.85; O 0.22 -2.51 -2.24; Zn 2.86 -1.84 0.57", "imaginary_wavenumber_cm⁻¹": 67}, "end": {"it_is": "an N₂ molecule", "bonds": ["N–N at 1.099 Å"], "its_anions": [{"atom": "N", "its_metals_(and_how_many_O_each_has)": "none", "Bader_charge_e": -0.01}, {"atom": "N", "its_metals_(and_how_many_O_each_has)": "Zn at 2.38 Å (4 O)", "Bader_charge_e": -0.11}]}, "end_over_the_start_eV": {"r²SCAN": 0.96, "HSE06": 0.9, "DD-PBE0": 0.89, "HISS": 0.88, "HSE06, relaxed": 0.88}, "barrier_eV": {"r²SCAN": 1.22, "HSE06": 1.19, "DD-PBE0": 1.19, "HISS": 1.23, "HSE06, relaxed": 1.18}, "barrier's_range_across_methods": {"eV": 0.05, "percent_of_their_mean": 4}, "zero-point_change_eV": 0.01, "rates": {"100 °C": {"prefactor_THz": 1.5, "log10_of_the_rate_per_second": {"r²SCAN": -4.3, "HSE06": -3.9, "DD-PBE0": -3.9, "HISS": -4.4, "HSE06, relaxed": -3.7}, "range_in_decades": 0.7}, "250 °C": {"prefactor_THz": 1.6, "log10_of_the_rate_per_second": {"r²SCAN": 0.4, "HSE06": 0.8, "DD-PBE0": 0.8, "HISS": 0.4, "HSE06, relaxed": 0.9}, "range_in_decades": 0.5}, "400 °C": {"prefactor_THz": 1.6, "log10_of_the_rate_per_second": {"r²SCAN": 3.1, "HSE06": 3.3, "DD-PBE0": 3.3, "HISS": 3.0, "HSE06, relaxed": 3.4}, "range_in_decades": 0.4}}}], "barriers_of_the_other_hops_that_were_found,_in_r²SCAN_at_the_lower_cutoff_eV": [2.32, 2.57]}], "note_on_the_runs": "A run of rough relaxations has up to four, with the time of all and the steps of the longest.", "run_times": ["rough r²SCAN relaxations of a search, in our DFT code, 3 runs (170 atoms): 763 to 2,022 s each on 4 vCPUs (AMD EPYC, Intel Xeon).", "rough r²SCAN bands, with their saddles and descents, in our DFT code, 18 runs (170 atoms): 442 to 8,438 s each on 4 vCPUs (AMD EPYC, Intel Xeon).", "r²SCAN saddle search and single point, in our DFT code (170 atoms): 225 s on 8 vCPUs (AMD EPYC).", "single points in HSE06, DD-PBE0, HISS, with the search for lower states, in our DFT code, 2 runs (170 atoms): 40 to 54 s each on one H100.", "HSE06 saddle search and single point, in our DFT code (170 atoms): 37 s on one H100.", "r²SCAN relaxation and single point, in our DFT code (170 atoms): 497 s on 8 vCPUs (Intel Xeon).", "HSE06 relaxation and single point, in our DFT code (170 atoms): 31 s on one H100.", "the whole cell's rough r²SCAN force constants, by finite differences, in our DFT code, 2 runs (170 atoms): 236 to 239 s each on one H100."]}